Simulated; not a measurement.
{"material": "Pa-3 PdSb₂(100) on I-4 BAsO₄(100)", "family": "metals on semiconductors and insulators", "design": {"substrate": "BAsO4", "film": "PdSb2", "fit": 1}, "method": "One abrupt interface between two stoichiometric slabs in vacuum, at 0 K, with the film strained to the substrate. Indices are on the axes of each space group's standard setting. Each crystal was relaxed beforehand in r²SCAN+rVV10 in VASP. The learned potential PET-MAD ranked its faces and endings, and with D3 chose the arrangement, and but for magnetic metals and some other magnets set the film's thinning and inner displacements and each slab's far face, which DFT holds as they are. r²SCAN+rVV10 in our DFT code (PAW, 480 eV, dipole correction) relaxed up to 6 Å on each side of the interface, and the same atoms of each slab alone, for up to three pairs of endings. The values are those of the pair with the highest work of separation less the cost of its two cuts, which is the potential's less what the bare slabs gain in DFT. Band edges are those of the unstrained bulk crystals in HSE06, plus any spin–orbit shift from r²SCAN in VASP, lined up by the atoms' potentials in each slab's middle, and followed to the interface along any field there.", "check_against_measurements": {"summary": "The barriers were compared with published measurements on 249 pairs, whatever face was measured and with a pair's two barriers related by its measured gap, and were 0.45 eV off for electrons and 0.53 for holes (root mean square), with the largest misses on wide gaps. Their differences between two substrates under one metal beat predicting none, though for electrons only narrowly without the gaps of over 5 eV, but those between two metals on one substrate didn't: they were 0.44 eV off against 0.38, though 70% of those measured at 0.2 eV or more had the right sign. The works were compared with those of 62 pairs, mostly from liquid drops on ceramics or glass and then raised by 28% (the median by which the solid metals' calculated surface energies exceed their liquids' measured surface tensions), and were 0.76 J/m² too high on average, most of all on nitrides, SiC and diamond, and their differences were worse than predicting none (1.04 against 0.54 J/m²). The dipole is unchecked. Where two metals' barriers were calculated to differ by 0.65 eV or more, the measured difference was typically a third of that, so a ranking of metals is the calculation's, and may not hold in real contacts. The 25 electron barriers that were calculated at 0.6 eV or less, with 1.5 eV or more for holes, were 0.5 eV too low on average. About a fifth of the library was added after this comparison: most of its magnets, ordered alloys and semimetals, every crystal of over 24 atoms, and those with Pr, Nd or a noble gas. Eleven electron barriers with those metals, seven of them Cr's, were then 0.77 eV off, or 0.43 without Cr on BN, which was 2.2 eV too low. Three more were stopped unfinished.", "properties": {"electron barrier": {"bar": "missed, with an error in a change of substrate of 0.63 eV, against a bar of 0.40 and 1.31 for predicting no change", "least_change_taken_as_resolved": "0.65 eV"}, "hole barrier": {"bar": "missed, with an error in a change of substrate of 0.80 eV, against a bar of 0.40 and 1.71 for predicting no change", "least_change_taken_as_resolved": "0.8 eV"}}, "failed": {"a barrier's change between two metals on one substrate": "an error of 0.44 eV, against a bar of 0.40 and 0.38 for predicting no change", "work of separation": "an error in a change of 1.04 J/m², against a bar of 0.45 and 0.54 for predicting no change"}}, "known_limit": "Against measurements of liquid metals on crystals with a gap, this method's works of separation did worse than predicting no change. They are those of ideal, clean faces, and can be many times the measured ones, above all on diamond, SiC and nitrides. Our DFT code often warns that a k-mesh, which is shifted off Γ, lacks the crystal's symmetry. For 107 bulk crystals with that warning, the HSE06 gaps were within 0.1 eV of VASP's. Its effect on the slabs is untested.", "warnings": ["Nothing tests how far the two crystals would react in time, or whether this interface could be grown. Other faces, endings or oxygen contents can give very different values."], "caution": "Some of these results are doubtful; see the notes after them.", "substrate": {"formula": "BAsO4", "space_group": "I-4", "lattice_lengths_A": [4.447, 4.447, 6.805], "face": "(100)", "cells_in_the_ending": 1, "outer_planes_before_relaxing": "O, O at 0.5 Å, BAs at 1.2 Å, O₂ at 2.1 Å (the cut goes through a plane of O₃, and leaves it partly filled, with O)", "on_the_relaxed_bare_face": "each element's outermost atom lies at a depth of 0.0 Å for O, 1.1 Å for As and 1.6 Å for B", "hse06_gap_eV": 6.74, "r2scan_rvv10_gap_without_spin_orbit_coupling_eV": 5.36, "spin_orbit_coupling_included": true, "bare_ionisation_energy_eV": 11.25, "bare_electron_affinity_eV": 4.5}, "film": {"formula": "PdSb2", "space_group": "Pa-3", "lattice_lengths_A": [6.495, 6.495, 6.495], "face": "(100)", "cells_in_the_ending": 1, "outer_planes_before_relaxing": "Sb₂, Pd₂ at 0.8 Å, Sb₂ at 1.6 Å", "on_the_relaxed_bare_face": "each element's outermost atom lies at a depth of 0.0 Å for Sb and 0.8 Å for Pd", "note": "The lattice lengths are the unstrained crystal's, and the bare levels the strained film's.", "bare_work_function_eV": 4.6}, "fit": "2 cells of PdSb₂(100) on 3 of BAsO₄(100), with [010] along [001], in 90.8 Å² and 210 atoms; the film is strained by +4.8% and +2.7% in the plane and −3.2% along its normal", "values": {"electron_barrier_eV": 0.45, "hole_barrier_eV": 6.29, "work_of_separation_J_per_m2": 0.26, "shortest_distance_across_A": 2.79, "interface_dipole_eV": -0.35}, "standard_errors": {"electron_barrier_eV": 0.2, "hole_barrier_eV": 0.2, "interface_dipole_eV": 0.2}, "definitions": {"electron_barrier_eV": "The substrate's conduction edge less the Fermi level.", "hole_barrier_eV": "The Fermi level less the substrate's valence edge.", "work_of_separation_J_per_m2": "The energy to part the interface into two relaxed slabs, with the film still strained.", "shortest_distance_across_A": "The shortest distance between an atom of the substrate and one of the film.", "interface_dipole_eV": "How far joining raises the film's levels against the substrate's, from where a common vacuum level puts them.", "standard_errors": "Rough allowances for tied endings, a field in a slab, charge in r²SCAN's bands or a semimetal's gap on the k-mesh. They aren't statistical, and leave out the method's own error."}, "search": ["the learned potential PET-MAD, with D3's dispersion, relaxed 32 placings, and has a work of separation of 0.53 J/m² for this one", "BAsO₄ ends, before relaxing and in one cell of its face, in O, O at 0.5 Å, BAs at 1.2 Å, O₂ at 2.1 Å (the cut goes through a plane of O₃, and leaves it partly filled, with O)", "PdSb₂ ends, before relaxing and in one cell of its face, in Sb₂, Pd₂ at 0.8 Å, Sb₂ at 1.6 Å"], "other_endings": [], "bonding": "shortest distance across 2.79 Å (Pd–O, the film's atom first); contacts within 1.17 times their covalent radii and 0.7 Å of both atoms' shortest: none", "structure": {"cell_A": [[0.0, 6.805, 0.0], [-13.342, 0.0, 0.0], [0.0, 0.0, 46.08]], "symbols": "O O B As O O O O B As O O O O B As O O O O B As O O O O B As O O O O B As O O O O B As O O O O B As O O O O B As O O O O B As O O O O B As O O O O B As O O O O B As O O O O B As O O O O B As O O O O B As O O O O B As O O O O B As O O O O B As O O O O B As O O O O B As O O O O B As O O O O B As O O O O B As O O O O B As O O O O B As O O O O B As O O Sb Sb Pd Pd Sb Sb Sb Sb Pd Pd Sb Sb Sb Sb Pd Pd Sb Sb Sb Sb Pd Pd Sb Sb Sb Sb Pd Pd Sb Sb Sb Sb Pd Pd Sb Sb Sb Sb Pd Pd Sb Sb Sb Sb Pd Pd Sb Sb", "substrate_atoms": 162, "positions_from_the_learned_potential_A": [[-5.94, 4.06, 6.76], [-7.97, 5.93, 7.45], [-8.76, 6.54, 8.4], [-6.61, 4.95, 7.9], [-5.6, 6.2, 8.65], [-8.19, 0.79, 9.11], [-7.35, 4.26, 9.3], [-5.69, 2.6, 9.58], [-6.68, 3.44, 10.28], [-8.92, 1.73, 10.33], [-7.69, 2.64, 11.02], [-5.95, 4.21, 11.31], [-5.18, 0.8, 11.55], [-7.9, 6.01, 11.82], [-8.89, 0.0, 12.54], [-6.67, 5.1, 12.54], [-5.44, 6.01, 13.28], [-8.16, 0.8, 13.54], [-7.4, 4.2, 13.77], [-5.68, 2.6, 14.03], [-6.67, 3.4, 14.77], [-8.89, 1.7, 14.77], [-7.66, 2.6, 15.5], [-5.94, 4.2, 15.76], [-5.18, 0.8, 16.0], [-7.9, 6.01, 16.26], [-8.89, 0.0, 16.99], [-6.67, 5.1, 16.99], [-5.44, 6.01, 17.72], [-8.16, 0.8, 17.98], [-7.4, 4.2, 18.22], [-5.68, 2.6, 18.48], [-6.67, 3.4, 19.21], [-8.89, 1.7, 19.21], [-7.66, 2.6, 19.95], [-5.94, 4.2, 20.21], [-5.18, 0.8, 20.45], [-7.9, 6.01, 20.7], [-8.9, 6.8, 21.41], [-6.67, 5.1, 21.42], [-5.44, 6.01, 22.17], [-8.16, 0.79, 22.43], [-7.39, 4.22, 22.68], [-5.68, 2.62, 22.96], [-6.68, 3.44, 23.68], [-8.87, 1.74, 23.61], [-7.68, 2.62, 24.4], [-5.98, 4.23, 24.7], [-5.13, 0.81, 24.91], [-7.72, 6.25, 25.32], [-9.01, 6.59, 25.57], [-6.71, 4.99, 26.04], [-5.34, 5.94, 26.54], [-7.4, 4.16, 27.24], [-1.49, 4.06, 6.76], [-3.52, 5.93, 7.45], [-4.31, 6.54, 8.4], [-2.17, 4.95, 7.9], [-1.15, 6.2, 8.65], [-3.75, 0.79, 9.11], [-2.9, 4.26, 9.3], [-1.25, 2.6, 9.58], [-2.23, 3.44, 10.28], [-4.48, 1.73, 10.33], [-3.24, 2.64, 11.02], [-1.5, 4.21, 11.31], [-0.73, 0.8, 11.55], [-3.45, 6.01, 11.82], [-4.45, 0.0, 12.54], [-2.22, 5.1, 12.54], [-0.99, 6.01, 13.28], [-3.71, 0.8, 13.54], [-2.96, 4.2, 13.77], [-1.23, 2.6, 14.03], [-2.22, 3.4, 14.77], [-4.45, 1.7, 14.77], [-3.22, 2.6, 15.5], [-1.49, 4.2, 15.76], [-0.73, 0.8, 16.0], [-3.46, 6.01, 16.26], [-4.45, 0.0, 16.99], [-2.22, 5.1, 16.99], [-0.99, 6.01, 17.72], [-3.71, 0.8, 17.98], [-2.96, 4.2, 18.22], [-1.23, 2.6, 18.48], [-2.22, 3.4, 19.21], [-4.45, 1.7, 19.21], [-3.22, 2.6, 19.95], [-1.49, 4.2, 20.21], [-0.73, 0.8, 20.45], [-3.46, 6.01, 20.7], [-4.46, 6.79, 21.41], [-2.22, 5.11, 21.42], [-1.0, 6.01, 22.17], [-3.72, 0.79, 22.44], [-2.96, 4.23, 22.67], [-1.24, 2.63, 22.93], [-2.24, 3.44, 23.65], [-4.42, 1.73, 23.62], [-3.22, 2.63, 24.39], [-1.52, 4.24, 24.65], [-0.69, 0.83, 24.87], [-3.27, 6.23, 25.32], [-4.56, 6.57, 25.59], [-2.24, 4.98, 26.0], [-0.87, 5.93, 26.48], [-2.88, 4.12, 27.22], [-10.38, 4.06, 6.76], [-12.42, 5.93, 7.45], [-13.2, 6.54, 8.4], [-11.06, 4.95, 7.9], [-10.05, 6.2, 8.65], [-12.64, 0.79, 9.11], [-11.79, 4.26, 9.3], [-10.14, 2.6, 9.58], [-11.13, 3.44, 10.28], [-0.03, 1.73, 10.33], [-12.13, 2.64, 11.02], [-10.39, 4.21, 11.31], [-9.63, 0.8, 11.55], [-12.35, 6.01, 11.82], [0.0, 0.0, 12.54], [-11.12, 5.1, 12.54], [-9.89, 6.01, 13.28], [-12.61, 0.8, 13.54], [-11.85, 4.2, 13.77], [-10.13, 2.6, 14.03], [-11.12, 3.4, 14.77], [0.0, 1.7, 14.77], [-12.11, 2.6, 15.5], [-10.38, 4.2, 15.76], [-9.63, 0.8, 16.0], [-12.35, 6.01, 16.26], [0.0, 0.0, 16.99], [-11.12, 5.1, 16.99], [-9.89, 6.01, 17.72], [-12.61, 0.8, 17.98], [-11.85, 4.2, 18.22], [-10.13, 2.6, 18.48], [-11.12, 3.4, 19.21], [-13.34, 1.7, 19.21], [-12.11, 2.6, 19.95], [-10.38, 4.2, 20.21], [-9.63, 0.8, 20.45], [-12.35, 6.01, 20.7], [-0.01, 6.8, 21.41], [-11.12, 5.11, 21.41], [-9.89, 6.01, 22.17], [-12.6, 0.8, 22.43], [-11.85, 4.23, 22.67], [-10.13, 2.62, 22.93], [-11.12, 3.44, 23.65], [-13.32, 1.75, 23.59], [-12.11, 2.62, 24.39], [-10.41, 4.23, 24.66], [-9.59, 0.82, 24.88], [-12.17, 6.24, 25.24], [-0.12, 6.58, 25.52], [-11.16, 5.01, 25.97], [-9.8, 5.95, 26.5], [-11.86, 4.18, 27.18], [-1.59, 4.35, 39.32], [-11.6, 5.72, 39.32], [-0.6, 6.71, 38.49], [-10.6, 3.36, 38.49], [-13.06, 2.41, 38.21], [-3.05, 0.86, 38.22], [-2.28, 4.34, 36.42], [-12.28, 5.74, 36.43], [-9.88, 6.79, 35.68], [-13.21, 3.29, 35.68], [-10.7, 2.44, 34.98], [-0.7, 0.84, 34.99], [-0.63, 4.2, 33.22], [-10.62, 5.87, 33.24], [-13.14, 6.68, 32.64], [-9.79, 3.39, 32.63], [-12.18, 2.31, 31.91], [-2.18, 0.95, 31.89], [-2.83, 4.23, 30.05], [-12.81, 5.82, 30.11], [-10.34, 6.74, 29.74], [-0.36, 3.33, 29.79], [-11.36, 2.33, 29.04], [-1.35, 0.96, 29.03], [-8.26, 4.35, 39.32], [-4.93, 5.72, 39.32], [-7.27, 6.71, 38.49], [-3.93, 3.36, 38.49], [-6.39, 2.41, 38.21], [-9.73, 0.86, 38.22], [-8.95, 4.34, 36.42], [-5.61, 5.74, 36.43], [-3.21, 6.79, 35.68], [-6.54, 3.29, 35.68], [-4.03, 2.44, 34.98], [-7.38, 0.84, 34.99], [-7.28, 4.23, 33.24], [-3.97, 5.87, 33.22], [-6.48, 6.72, 32.62], [-3.15, 3.39, 32.62], [-5.56, 2.37, 31.79], [-8.86, 0.95, 31.85], [-9.46, 4.24, 30.11], [-6.14, 5.84, 30.1], [-3.69, 6.74, 29.75], [-7.0, 3.34, 29.61], [-4.64, 2.29, 28.91], [-8.0, 0.94, 28.95]], "relaxed_positions_A": [[-5.94, 4.06, 6.76], [-7.97, 5.93, 7.45], [-8.76, 6.54, 8.4], [-6.61, 4.95, 7.9], [-5.6, 6.2, 8.65], [-8.19, 0.79, 9.11], [-7.35, 4.26, 9.3], [-5.69, 2.6, 9.58], [-6.68, 3.44, 10.28], [-8.92, 1.73, 10.33], [-7.69, 2.64, 11.02], [-5.95, 4.21, 11.31], [-5.18, 0.8, 11.55], [-7.9, 6.01, 11.82], [-8.89, 0.0, 12.54], [-6.67, 5.1, 12.54], [-5.44, 6.01, 13.28], [-8.16, 0.8, 13.54], [-7.4, 4.2, 13.77], [-5.68, 2.6, 14.03], [-6.67, 3.4, 14.77], [-8.89, 1.7, 14.77], [-7.66, 2.6, 15.5], [-5.94, 4.2, 15.76], [-5.18, 0.8, 16.0], [-7.9, 6.01, 16.26], [-8.89, 0.0, 16.99], [-6.67, 5.1, 16.99], [-5.44, 6.01, 17.72], [-8.16, 0.8, 17.98], [-7.4, 4.2, 18.22], [-5.68, 2.6, 18.48], [-6.67, 3.4, 19.21], [-8.89, 1.7, 19.21], [-7.66, 2.6, 19.95], [-5.94, 4.2, 20.21], [-5.18, 0.8, 20.45], [-7.9, 6.01, 20.7], [-8.9, 6.8, 21.43], [-6.67, 5.1, 21.43], [-5.44, 6.0, 22.16], [-8.16, 0.79, 22.43], [-7.4, 4.2, 22.65], [-5.66, 2.62, 22.95], [-6.65, 3.44, 23.69], [-8.86, 1.73, 23.64], [-7.65, 2.62, 24.39], [-5.98, 4.27, 24.64], [-5.13, 0.79, 24.9], [-7.68, 6.27, 25.3], [-8.97, 6.58, 25.59], [-6.7, 4.99, 26.04], [-5.3, 5.9, 26.51], [-7.4, 4.1, 27.18], [-1.49, 4.06, 6.76], [-3.52, 5.93, 7.45], [-4.31, 6.54, 8.4], [-2.17, 4.95, 7.9], [-1.15, 6.2, 8.65], [-3.75, 0.79, 9.11], [-2.9, 4.26, 9.3], [-1.25, 2.6, 9.58], [-2.23, 3.44, 10.28], [-4.48, 1.73, 10.33], [-3.24, 2.64, 11.02], [-1.5, 4.21, 11.31], [-0.73, 0.8, 11.55], [-3.45, 6.01, 11.82], [-4.45, 0.0, 12.54], [-2.22, 5.1, 12.54], [-0.99, 6.01, 13.28], [-3.71, 0.8, 13.54], [-2.96, 4.2, 13.77], [-1.23, 2.6, 14.03], [-2.22, 3.4, 14.77], [-4.45, 1.7, 14.77], [-3.22, 2.6, 15.5], [-1.49, 4.2, 15.76], [-0.73, 0.8, 16.0], [-3.46, 6.01, 16.26], [-4.45, 0.0, 16.99], [-2.22, 5.1, 16.99], [-0.99, 6.01, 17.72], [-3.71, 0.8, 17.98], [-2.96, 4.2, 18.22], [-1.23, 2.6, 18.48], [-2.22, 3.4, 19.21], [-4.45, 1.7, 19.21], [-3.22, 2.6, 19.95], [-1.49, 4.2, 20.21], [-0.73, 0.8, 20.45], [-3.46, 6.01, 20.7], [-4.45, 6.8, 21.43], [-2.22, 5.1, 21.43], [-1.0, 6.0, 22.16], [-3.72, 0.79, 22.44], [-2.96, 4.19, 22.64], [-1.22, 2.62, 22.92], [-2.21, 3.44, 23.66], [-4.42, 1.72, 23.65], [-3.19, 2.61, 24.37], [-1.52, 4.28, 24.61], [-0.7, 0.81, 24.86], [-3.23, 6.26, 25.32], [-4.53, 6.56, 25.6], [-2.23, 4.97, 26.02], [-0.82, 5.88, 26.46], [-2.89, 4.05, 27.14], [-10.38, 4.06, 6.76], [-12.42, 5.93, 7.45], [-13.2, 6.54, 8.4], [-11.06, 4.95, 7.9], [-10.05, 6.2, 8.65], [-12.64, 0.79, 9.11], [-11.79, 4.26, 9.3], [-10.14, 2.6, 9.58], [-11.13, 3.44, 10.28], [-0.03, 1.73, 10.33], [-12.13, 2.64, 11.02], [-10.39, 4.21, 11.31], [-9.63, 0.8, 11.55], [-12.35, 6.01, 11.82], [0.0, 0.0, 12.54], [-11.12, 5.1, 12.54], [-9.89, 6.01, 13.28], [-12.61, 0.8, 13.54], [-11.85, 4.2, 13.77], [-10.13, 2.6, 14.03], [-11.12, 3.4, 14.77], [0.0, 1.7, 14.77], [-12.11, 2.6, 15.5], [-10.38, 4.2, 15.76], [-9.63, 0.8, 16.0], [-12.35, 6.01, 16.26], [0.0, 0.0, 16.99], [-11.12, 5.1, 16.99], [-9.89, 6.01, 17.72], [-12.61, 0.8, 17.98], [-11.85, 4.2, 18.22], [-10.13, 2.6, 18.48], [-11.12, 3.4, 19.21], [-13.34, 1.7, 19.21], [-12.11, 2.6, 19.95], [-10.38, 4.2, 20.21], [-9.63, 0.8, 20.45], [-12.35, 6.01, 20.7], [-0.0, 6.8, 21.43], [-11.12, 5.1, 21.43], [-9.89, 6.0, 22.16], [-12.61, 0.79, 22.42], [-11.85, 4.19, 22.64], [-10.11, 2.62, 22.94], [-11.11, 3.44, 23.67], [-13.32, 1.73, 23.62], [-12.1, 2.61, 24.38], [-10.42, 4.27, 24.61], [-9.58, 0.82, 24.89], [-12.12, 6.3, 25.25], [-0.08, 6.57, 25.54], [-11.15, 5.01, 25.99], [-9.75, 5.9, 26.49], [-11.88, 4.13, 27.11], [-1.58, 4.29, 39.43], [-11.59, 5.66, 39.43], [-0.58, 6.65, 38.6], [-10.58, 3.3, 38.6], [-13.04, 2.35, 38.33], [-3.04, 0.8, 38.34], [-2.26, 4.28, 36.54], [-12.27, 5.68, 36.54], [-9.86, 6.73, 35.8], [-13.2, 3.23, 35.8], [-10.69, 2.38, 35.1], [-0.69, 0.78, 35.11], [-0.66, 4.16, 33.34], [-10.65, 5.81, 33.34], [-13.16, 6.63, 32.72], [-9.8, 3.34, 32.71], [-12.21, 2.29, 32.03], [-2.21, 0.86, 32.01], [-2.8, 4.16, 30.17], [-12.78, 5.8, 30.17], [-10.29, 6.67, 29.89], [-0.32, 3.3, 29.9], [-11.35, 2.2, 29.17], [-1.34, 0.97, 29.14], [-8.25, 4.29, 39.43], [-4.91, 5.66, 39.43], [-7.25, 6.65, 38.6], [-3.91, 3.3, 38.6], [-6.37, 2.35, 38.33], [-9.71, 0.8, 38.34], [-8.93, 4.28, 36.54], [-5.59, 5.68, 36.54], [-3.19, 6.73, 35.8], [-6.52, 3.23, 35.8], [-4.02, 2.38, 35.1], [-7.36, 0.78, 35.11], [-7.31, 4.17, 33.35], [-3.99, 5.81, 33.35], [-6.48, 6.65, 32.71], [-3.16, 3.34, 32.72], [-5.55, 2.33, 31.96], [-8.88, 0.85, 31.99], [-9.43, 4.16, 30.17], [-6.12, 5.8, 30.18], [-3.65, 6.68, 29.85], [-6.95, 3.28, 29.8], [-4.65, 2.21, 29.05], [-7.99, 0.93, 29.05]], "largest_force_eV_per_A": 0.171}, "notes_on_the_results": {"warnings": ["BAsO₄'s bare levels, and so the dipole, are those of its partly filled plane, and may be far from a real surface's. So may the line-up, where the crystals hardly bond.", "The Fermi level has reached r²SCAN's own conduction band, whose carriers hold it back, so the barriers are less sure. The edges are read just behind the relaxed atoms."]}, "run_times": ["structure search with the learned potential PET-MAD and D3 (210 atoms): 657 s on 16 vCPUs (AMD EPYC).", "r²SCAN+rVV10 potentials and edges of a bulk crystal in our DFT code (6 atoms): 5 s on 16 vCPUs (AMD EPYC).", "HSE06 band edges of a bulk crystal in our DFT code (6 atoms): 12 s on 16 vCPUs (Intel Xeon).", "r²SCAN+rVV10 relaxation of a slab in our DFT code, 3 runs (48 to 210 atoms): 92 to 2,076 s each on 16 vCPUs (AMD EPYC, Intel Xeon).", "r²SCAN+rVV10 single point of a slab in our DFT code (210 atoms): 518 s on 60 vCPUs (AMD EPYC).", "r²SCAN+rVV10 single point of a slab in our DFT code, 2 runs (48 to 162 atoms): 63 to 256 s each on 16 vCPUs (AMD EPYC, Intel Xeon)."]}